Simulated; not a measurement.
{"series": "Pt clusters on Pt(111)", "what_changes": "the number of atoms", "about": "These values are gathered from the members' own records, and the series may have further members that aren't given here. A pair of members is compared in the methods that have both. The methods disagree on it if two put it in opposite orders, each by more than any stated margin, and it's otherwise too close to tell if one is within that margin. Signs are counted likewise. A percentage is null where the mean size is within the margin. Agreement between methods doesn't show that they're right.", "quantities": [{"quantity": "heaped less flat, for the whole cluster (positive if flat is lower), in eV", "methods_and_checks": ["Slab DFT in our DFT code, on the lowest flat and heaped clusters that a search with learned potentials and DFT found. Each semilocal method relaxed those, and any hybrid's or VASP's values are single points. A positive binding is a gain. One that breaks or much stretches a bond of the slab counts as reacted, and is used only where no other was found, or where most clusters react. A cluster is heaped if an atom sits on top of others, or stands over 1.2 Å above one and clearly further from the slab, so an upright one counts. Any other is called flat, and can be tilted, puckered or even three-dimensional. Either may be a saddle. This method missed our own marks against measurements. In r²SCAN+rVV10, dimers' binding on metals had a median error of 47% (0.09 eV; always guessing the measured median gives 34%), too strong in 6 of 14, with the right sign in 10 of 11 changes over 0.1 eV. Lone atoms' binding, nearly all on metals, had a median error of 26% (0.53 eV; always guessing the measured median gives 15%), too strong in 21 of 26, with the right sign in 48 of 62 changes over 0.1 eV. Whether the flat cluster of six is the lower gave the observed wetting in 50 of 59 pairs, and wrongly said 'wets' in 9 and 'does not wet' in 0, while guessing that metals alone are wetted gets 50. No nitride, silica or passivated face was among these. The search can miss a form's lowest cluster, and the slab, its mesh or a sheet's cell can be too small. A search of twice the effort from another seed, on 25 random pairs whose surface mostly stays intact, ended over 0.1 eV lower for 8 of 129 structures and as much higher for 1 (by at most 1.2 eV, or 11% of that one's binding against free atoms). It found 6 forms that the first hadn't, and missed 3. With a denser mesh (and a metal one layer thicker) or a wider sheet, the binding per atom of 12 clusters of four against free atoms moved by at most 0.09 eV (2%). Heaped less flat moved by at most 0.11 eV (10% of its mean size), but for one case whose new search missed the lowest heap, by 2.0 eV."], "members": [{"member": "2 atoms", "note": "Its own record lists doubts.", "r²SCAN+rVV10": 2.32, "RPBE": 1.62, "PBEsol": 2.16}, {"member": "3 atoms", "note": "Its own record lists doubts.", "r²SCAN+rVV10": 1.31, "RPBE": 0.87, "PBEsol": 1.18}, {"member": "4 atoms", "note": "Its own record lists doubts.", "r²SCAN+rVV10": 0.53, "RPBE": 0.25, "PBEsol": 0.41}, {"member": "5 atoms", "note": "Its own record lists doubts.", "r²SCAN+rVV10": 0.59, "RPBE": 0.41, "PBEsol": 0.64}, {"member": "6 atoms", "note": "Its own record lists doubts.", "r²SCAN+rVV10": 0.7, "RPBE": 0.59, "PBEsol": 0.69}], "agreement": {"margin": 0.05, "all methods": {"on_each_member's_sign": {"agree": 5, "disagree": 0}, "on_each_pair's_order": {"agree": 9, "disagree": 0, "too_close_to_tell": 1}}, "RPBE against r²SCAN+rVV10": {"on_each_member's_sign": {"agree": 5, "disagree": 0}, "on_each_pair's_order": {"agree": 10, "disagree": 0}, "mean_difference": -0.342, "mean_absolute_difference_as_percent_of_the_mean_size": 31.4, "mean_absolute_difference_in_changes_between_members_as_percent_of_their_mean_size": 33.5}, "PBEsol against r²SCAN+rVV10": {"on_each_member's_sign": {"agree": 5, "disagree": 0}, "on_each_pair's_order": {"agree": 9, "disagree": 0, "too_close_to_tell": 1}, "mean_difference": -0.074, "mean_absolute_difference_as_percent_of_the_mean_size": 8.6, "mean_absolute_difference_in_changes_between_members_as_percent_of_their_mean_size": 12.6}}}, {"quantity": "binding of the last atom, against a lone adatom, in eV", "methods_and_checks": ["Slab DFT in our DFT code, on the lowest flat and heaped clusters that a search with learned potentials and DFT found. Each semilocal method relaxed those, and any hybrid's or VASP's values are single points. A positive binding is a gain. One that breaks or much stretches a bond of the slab counts as reacted, and is used only where no other was found, or where most clusters react. A cluster is heaped if an atom sits on top of others, or stands over 1.2 Å above one and clearly further from the slab, so an upright one counts. Any other is called flat, and can be tilted, puckered or even three-dimensional. Either may be a saddle. This method missed our own marks against measurements. In r²SCAN+rVV10, dimers' binding on metals had a median error of 47% (0.09 eV; always guessing the measured median gives 34%), too strong in 6 of 14, with the right sign in 10 of 11 changes over 0.1 eV. Lone atoms' binding, nearly all on metals, had a median error of 26% (0.53 eV; always guessing the measured median gives 15%), too strong in 21 of 26, with the right sign in 48 of 62 changes over 0.1 eV. Whether the flat cluster of six is the lower gave the observed wetting in 50 of 59 pairs, and wrongly said 'wets' in 9 and 'does not wet' in 0, while guessing that metals alone are wetted gets 50. No nitride, silica or passivated face was among these. The search can miss a form's lowest cluster, and the slab, its mesh or a sheet's cell can be too small. A search of twice the effort from another seed, on 25 random pairs whose surface mostly stays intact, ended over 0.1 eV lower for 8 of 129 structures and as much higher for 1 (by at most 1.2 eV, or 11% of that one's binding against free atoms). It found 6 forms that the first hadn't, and missed 3. With a denser mesh (and a metal one layer thicker) or a wider sheet, the binding per atom of 12 clusters of four against free atoms moved by at most 0.09 eV (2%). Heaped less flat moved by at most 0.11 eV (10% of its mean size), but for one case whose new search missed the lowest heap, by 2.0 eV."], "members": [{"member": "2 atoms", "note": "Its own record lists doubts.", "r²SCAN+rVV10": 0.32, "RPBE": 0.24, "PBEsol": 0.43}, {"member": "3 atoms", "note": "Its own record lists doubts.", "r²SCAN+rVV10": 0.74, "RPBE": 0.6, "PBEsol": 0.83}, {"member": "4 atoms", "note": "Its own record lists doubts.", "r²SCAN+rVV10": 0.43, "RPBE": 0.26, "PBEsol": 0.58}, {"member": "5 atoms", "note": "Its own record lists doubts.", "r²SCAN+rVV10": 0.84, "RPBE": 0.61, "PBEsol": 1.05}, {"member": "6 atoms", "note": "Its own record lists doubts.", "r²SCAN+rVV10": 1.07, "RPBE": 0.86, "PBEsol": 1.21}], "agreement": {"margin": 0.05, "all methods": {"on_each_member's_sign": {"agree": 5, "disagree": 0}, "on_each_pair's_order": {"agree": 8, "disagree": 0, "too_close_to_tell": 2}}, "RPBE against r²SCAN+rVV10": {"on_each_member's_sign": {"agree": 5, "disagree": 0}, "on_each_pair's_order": {"agree": 8, "disagree": 0, "too_close_to_tell": 2}, "mean_difference": -0.166, "mean_absolute_difference_as_percent_of_the_mean_size": 24.4, "mean_absolute_difference_in_changes_between_members_as_percent_of_their_mean_size": 19.4}, "PBEsol against r²SCAN+rVV10": {"on_each_member's_sign": {"agree": 5, "disagree": 0}, "on_each_pair's_order": {"agree": 10, "disagree": 0}, "mean_difference": 0.14, "mean_absolute_difference_as_percent_of_the_mean_size": 20.6, "mean_absolute_difference_in_changes_between_members_as_percent_of_their_mean_size": 14.7}}}, {"quantity": "energy per atom over the bulk metal, in eV", "methods_and_checks": ["Slab DFT in our DFT code, on the lowest flat and heaped clusters that a search with learned potentials and DFT found. Each semilocal method relaxed those, and any hybrid's or VASP's values are single points. A positive binding is a gain. One that breaks or much stretches a bond of the slab counts as reacted, and is used only where no other was found, or where most clusters react. A cluster is heaped if an atom sits on top of others, or stands over 1.2 Å above one and clearly further from the slab, so an upright one counts. Any other is called flat, and can be tilted, puckered or even three-dimensional. Either may be a saddle. This method missed our own marks against measurements. In r²SCAN+rVV10, dimers' binding on metals had a median error of 47% (0.09 eV; always guessing the measured median gives 34%), too strong in 6 of 14, with the right sign in 10 of 11 changes over 0.1 eV. Lone atoms' binding, nearly all on metals, had a median error of 26% (0.53 eV; always guessing the measured median gives 15%), too strong in 21 of 26, with the right sign in 48 of 62 changes over 0.1 eV. Whether the flat cluster of six is the lower gave the observed wetting in 50 of 59 pairs, and wrongly said 'wets' in 9 and 'does not wet' in 0, while guessing that metals alone are wetted gets 50. No nitride, silica or passivated face was among these. The search can miss a form's lowest cluster, and the slab, its mesh or a sheet's cell can be too small. A search of twice the effort from another seed, on 25 random pairs whose surface mostly stays intact, ended over 0.1 eV lower for 8 of 129 structures and as much higher for 1 (by at most 1.2 eV, or 11% of that one's binding against free atoms). It found 6 forms that the first hadn't, and missed 3. With a denser mesh (and a metal one layer thicker) or a wider sheet, the binding per atom of 12 clusters of four against free atoms moved by at most 0.09 eV (2%). Heaped less flat moved by at most 0.11 eV (10% of its mean size), but for one case whose new search missed the lowest heap, by 2.0 eV."], "members": [{"member": "2 atoms", "note": "Its own record lists doubts.", "r²SCAN+rVV10": 1.11, "RPBE": 0.84, "PBEsol": 1.21}, {"member": "3 atoms", "note": "Its own record lists doubts.", "r²SCAN+rVV10": 0.91, "RPBE": 0.68, "PBEsol": 1.0}, {"member": "4 atoms", "note": "Its own record lists doubts.", "r²SCAN+rVV10": 0.9, "RPBE": 0.68, "PBEsol": 0.96}, {"member": "5 atoms", "note": "Its own record lists doubts.", "r²SCAN+rVV10": 0.8, "RPBE": 0.61, "PBEsol": 0.84}, {"member": "6 atoms", "note": "Its own record lists doubts.", "r²SCAN+rVV10": 0.7, "RPBE": 0.53, "PBEsol": 0.74}], "agreement": {"margin": 0.04, "all methods": {"on_each_member's_sign": {"agree": 5, "disagree": 0}, "on_each_pair's_order": {"agree": 9, "disagree": 0, "too_close_to_tell": 1}}, "RPBE against r²SCAN+rVV10": {"on_each_member's_sign": {"agree": 5, "disagree": 0}, "on_each_pair's_order": {"agree": 9, "disagree": 0, "too_close_to_tell": 1}, "mean_difference": -0.216, "mean_absolute_difference_as_percent_of_the_mean_size": 24.4, "mean_absolute_difference_in_changes_between_members_as_percent_of_their_mean_size": 25.8}, "PBEsol against r²SCAN+rVV10": {"on_each_member's_sign": {"agree": 5, "disagree": 0}, "on_each_pair's_order": {"agree": 9, "disagree": 0, "too_close_to_tell": 1}, "mean_difference": 0.066, "mean_absolute_difference_as_percent_of_the_mean_size": 7.5, "mean_absolute_difference_in_changes_between_members_as_percent_of_their_mean_size": 18.3}}}]}